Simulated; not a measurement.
{"series": "Ordered monolayers: R–C≡CH → RCC* + ½ H₂; bare Au(111); 3.43 molecules per nm²", "what_changes": "the tail", "about": "These values are gathered from the members' own records, and the series may have further members that aren't given here. A pair of members is compared in the methods that have both. The methods disagree on it if two put it in opposite orders, each by more than any stated margin, and it's otherwise too close to tell if one is within that margin. Signs are counted likewise. A percentage is null where the mean size is within the margin. Agreement between methods doesn't show that they're right.", "quantities": [{"quantity": "the energy of the equation, per molecule, in eV", "methods_and_checks": ["Plane-wave PAW DFT in VASP 6.6.1, at 0 K with no vibrations. rev-vdW-DF2 relaxed the structures, and r²SCAN+rVV10, optB88-vdW and BEEF-vdW are single points on those. These calculations missed our marks against measured monolayers, as their changes of work function are off by 69 to 87%, mostly too negative, and their energies are unchecked. A second, harder search of 55 random layers found a packing over 0.1 eV lower for 3 of them, by up to 0.3 eV (16%). It moved their changes of work function, which depend strongly on the packing, by about 0.14 eV (12%) on average, and by up to 1.6 eV."], "members": [{"member": "R = phenyl", "rev-vdW-DF2": -0.21, "r²SCAN+rVV10": -0.33, "optB88-vdW": -0.22, "BEEF-vdW": 0.31}, {"member": "R = 1H,1H,2H,2H-perfluorodecyl", "rev-vdW-DF2": -0.57, "r²SCAN+rVV10": -0.89, "optB88-vdW": -1.0, "BEEF-vdW": -0.26}], "agreement": {"margin": 0.1, "all methods": {"on_each_member's_sign": {"agree": 1, "disagree": 1}, "on_each_pair's_order": {"agree": 1, "disagree": 0}}, "r²SCAN+rVV10 against rev-vdW-DF2": {"on_each_member's_sign": {"agree": 2, "disagree": 0}, "on_each_pair's_order": {"agree": 1, "disagree": 0}, "mean_difference": -0.22, "mean_absolute_difference_as_percent_of_the_mean_size": 56.4, "mean_absolute_difference_in_changes_between_members_as_percent_of_their_mean_size": 55.6}, "optB88-vdW against rev-vdW-DF2": {"on_each_member's_sign": {"agree": 2, "disagree": 0}, "on_each_pair's_order": {"agree": 1, "disagree": 0}, "mean_difference": -0.22, "mean_absolute_difference_as_percent_of_the_mean_size": 56.4, "mean_absolute_difference_in_changes_between_members_as_percent_of_their_mean_size": 116.7}, "BEEF-vdW against rev-vdW-DF2": {"on_each_member's_sign": {"agree": 1, "disagree": 1}, "on_each_pair's_order": {"agree": 1, "disagree": 0}, "mean_difference": 0.415, "mean_absolute_difference_as_percent_of_the_mean_size": 106.4, "mean_absolute_difference_in_changes_between_members_as_percent_of_their_mean_size": 58.3}}}, {"quantity": "the change of work function, in eV", "methods_and_checks": ["Plane-wave PAW DFT in VASP 6.6.1, at 0 K with no vibrations. rev-vdW-DF2 relaxed the structures, and r²SCAN+rVV10, optB88-vdW and BEEF-vdW are single points on those. These calculations missed our marks against measured monolayers, as their changes of work function are off by 69 to 87%, mostly too negative, and their energies are unchecked. A second, harder search of 55 random layers found a packing over 0.1 eV lower for 3 of them, by up to 0.3 eV (16%). It moved their changes of work function, which depend strongly on the packing, by about 0.14 eV (12%) on average, and by up to 1.6 eV."], "members": [{"member": "R = phenyl", "rev-vdW-DF2": -1.83, "r²SCAN+rVV10": -1.81, "optB88-vdW": -1.8, "BEEF-vdW": -1.64}, {"member": "R = 1H,1H,2H,2H-perfluorodecyl", "rev-vdW-DF2": -0.39, "r²SCAN+rVV10": -0.37, "optB88-vdW": -0.35, "BEEF-vdW": -0.22}], "agreement": {"margin": 0.3, "all methods": {"on_each_member's_sign": {"agree": 1, "disagree": 0, "too_close_to_tell": 1}, "on_each_pair's_order": {"agree": 1, "disagree": 0}}, "r²SCAN+rVV10 against rev-vdW-DF2": {"on_each_member's_sign": {"agree": 2, "disagree": 0}, "on_each_pair's_order": {"agree": 1, "disagree": 0}, "mean_difference": 0.02, "mean_absolute_difference_as_percent_of_the_mean_size": 1.8, "mean_absolute_difference_in_changes_between_members_as_percent_of_their_mean_size": 0.0}, "optB88-vdW against rev-vdW-DF2": {"on_each_member's_sign": {"agree": 2, "disagree": 0}, "on_each_pair's_order": {"agree": 1, "disagree": 0}, "mean_difference": 0.035, "mean_absolute_difference_as_percent_of_the_mean_size": 3.2, "mean_absolute_difference_in_changes_between_members_as_percent_of_their_mean_size": 0.7}, "BEEF-vdW against rev-vdW-DF2": {"on_each_member's_sign": {"agree": 1, "disagree": 0, "too_close_to_tell": 1}, "on_each_pair's_order": {"agree": 1, "disagree": 0}, "mean_difference": 0.18, "mean_absolute_difference_as_percent_of_the_mean_size": 16.2, "mean_absolute_difference_in_changes_between_members_as_percent_of_their_mean_size": 1.4}}}]}